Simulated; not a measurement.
{"material": "P-6m2 NbN(10-10) on P-43m Cu₃NbSe₄(100)", "family": "metals on semiconductors and insulators", "design": {"substrate": "Cu3NbSe4", "film": "NbN P-6m2", "fit": 1}, "method": "One abrupt interface between two stoichiometric slabs in vacuum, at 0 K, with the film strained to the substrate. Indices are on the axes of each space group's standard setting. Each crystal was relaxed beforehand in r²SCAN+rVV10 in VASP. The learned potential PET-MAD ranked its faces and endings, and with D3 chose the arrangement, and but for magnetic metals and some other magnets set the film's thinning and inner displacements and each slab's far face, which DFT holds as they are. r²SCAN+rVV10 in our DFT code (PAW, 480 eV, dipole correction) relaxed up to 6 Å on each side of the interface, and the same atoms of each slab alone, for up to three pairs of endings. The values are those of the pair with the highest work of separation less the cost of its two cuts, which is the potential's less what the bare slabs gain in DFT. That pair's bare substrate is then looked up in a table, made once beforehand, of the slabs that this library's calculations relaxed for the same cut of that face. The lowest in the same cell and on the same k-mesh is taken, unless one on another mesh, or in a smaller cell that tiles this one, is clearly lower. Any with more paired anions is passed over. The table's slab is run as it stands, in this cell and on this k-mesh, and here it's 0.21 J/m² lower than the search's own. So the work of separation, the substrate's bare levels and the dipole are that slab's. The bare film is the search's own, and may not be its lowest. The field that carries the joined cell's band edges to the interface is still fitted with the search's own slab. Band edges are those of the unstrained bulk crystals in HSE06, plus any spin–orbit shift, lined up by the atoms' potentials in each slab's middle, and followed to the interface along any field there. The spin–orbit shifts of Cu₃NbSe₄ are from r²SCAN in VASP.", "check_against_measurements": {"summary": "The barriers were compared with published measurements on 249 pairs, whatever face was measured and with a pair's two barriers related by its measured gap, and were 0.45 eV off for electrons and 0.53 for holes (root mean square), with the largest misses on wide gaps. Their differences between two substrates under one metal beat predicting none, though for electrons only narrowly without the gaps of over 5 eV, but those between two metals on one substrate didn't: they were 0.44 eV off against 0.38, though 70% of those measured at 0.2 eV or more had the right sign. The works were compared with those of 62 pairs, mostly from liquid drops on ceramics or glass and then raised by 28% (the median by which the solid metals' calculated surface energies exceed their liquids' measured surface tensions), and were 0.76 J/m² too high on average, most of all on nitrides, SiC and diamond, and their differences were worse than predicting none (1.04 against 0.54 J/m²). The dipole is unchecked. Where two metals' barriers were calculated to differ by 0.65 eV or more, the measured difference was typically a third of that, so a ranking of metals is the calculation's, and may not hold in real contacts. The 25 electron barriers that were calculated at 0.6 eV or less, with 1.5 eV or more for holes, were 0.5 eV too low on average. About a fifth of the library was added after this comparison: most of its magnets, ordered alloys and semimetals, every crystal of over 24 atoms, and those with Pr, Nd or a noble gas. Eleven electron barriers with those metals, seven of them Cr's, were then 0.77 eV off, or 0.43 without Cr on BN, which was 2.2 eV too low. Three more were stopped unfinished.", "properties": {"electron barrier": {"bar": "missed, with an error in a change of substrate of 0.63 eV, against a bar of 0.40 and 1.31 for predicting no change", "least_change_taken_as_resolved": "0.65 eV"}, "hole barrier": {"bar": "missed, with an error in a change of substrate of 0.80 eV, against a bar of 0.40 and 1.71 for predicting no change", "least_change_taken_as_resolved": "0.8 eV"}}, "failed": {"a barrier's change between two metals on one substrate": "an error of 0.44 eV, against a bar of 0.40 and 0.38 for predicting no change", "work of separation": "an error in a change of 1.04 J/m², against a bar of 0.45 and 0.54 for predicting no change"}}, "known_limit": "Against measurements of liquid metals on crystals with a gap, this method's works of separation did worse than predicting no change. They are those of ideal, clean faces, and can be many times the measured ones, above all on diamond, SiC and nitrides.", "warnings": ["Nothing tests how far the two crystals would react in time, or whether this interface could be grown. Other faces, endings or oxygen contents can give very different values."], "caution": "Some of these results are doubtful; see the notes after them.", "substrate": {"formula": "Cu3NbSe4", "space_group": "P-43m", "lattice_lengths_A": [5.622, 5.622, 5.622], "face": "(100)", "cells_in_the_ending": 2, "outer_planes_before_relaxing": "Cu, Se₄ at 1.4 Å, Cu₄Nb₂ at 2.8 Å", "on_the_relaxed_bare_face": "each element's outermost atom lies at a depth of 0.0 Å for Se, 1.4 Å for Cu and 1.4 Å for Nb", "hse06_gap_eV": 2.15, "r2scan_rvv10_gap_without_spin_orbit_coupling_eV": 1.51, "spin_orbit_coupling_included": true, "bare_ionisation_energy_eV": 6.2, "bare_electron_affinity_eV": 4.06}, "film": {"formula": "NbN", "space_group": "P-6m2", "lattice_lengths_A": [2.948, 2.948, 2.873], "face": "(10-10)", "cells_in_the_ending": 1, "outer_planes_before_relaxing": "N, Nb at 0.9 Å, N at 2.6 Å", "on_the_relaxed_bare_face": "each element's outermost atom lies at a depth of 0.0 Å for N and 0.6 Å for Nb", "note": "The lattice lengths are the unstrained crystal's, and the bare levels the strained film's.", "bare_work_function_eV": 5.46}, "fit": "8 cells of NbN(10-10) on 2 of Cu₃NbSe₄(100), with [1-21-3] along [011], in 63.2 Å² and 144 atoms; the film is strained by −2.1% and −4.6% in the plane and +1.9% along its normal", "values": {"electron_barrier_eV": 1.71, "hole_barrier_eV": 0.44, "work_of_separation_J_per_m2": 0.57, "shortest_distance_across_A": 1.87, "interface_dipole_eV": -0.31}, "standard_errors": {"electron_barrier_eV": 0.2, "hole_barrier_eV": 0.2, "interface_dipole_eV": 0.2}, "definitions": {"electron_barrier_eV": "The substrate's conduction edge less the Fermi level.", "hole_barrier_eV": "The Fermi level less the substrate's valence edge.", "work_of_separation_J_per_m2": "The energy to part the interface into two relaxed slabs, with the film still strained.", "shortest_distance_across_A": "The shortest distance between an atom of the substrate and one of the film.", "interface_dipole_eV": "How far joining raises the film's levels against the substrate's, from where a common vacuum level puts them.", "standard_errors": "Rough allowances for tied endings, a field in a slab, charge in r²SCAN's bands or a semimetal's gap on the k-mesh. They aren't statistical, and leave out the method's own error."}, "search": ["the learned potential PET-MAD, with D3's dispersion, relaxed 32 placings, and has a work of separation of 0.90 J/m² for this one, against its own bare slabs", "Cu₃NbSe₄(100) is made neutral by a partly filled outer plane, and ends, before relaxing and in 2 cells of its face, in Cu, Se₄ at 1.4 Å, Cu₄Nb₂ at 2.8 Å", "NbN ends, before relaxing and in one cell of its face, in N, Nb at 0.9 Å, N at 2.6 Å"], "other_endings": [], "bonding": "shortest distance across 1.87 Å (N–Cu, the film's atom first); contacts within 1.17 times their covalent radii and 0.7 Å of both atoms' shortest: N–Cu 1.6 per nm² at 1.87 Å", "structure": {"cell_A": [[5.622, 5.622, 0.0], [-5.622, 5.622, 0.0], [0.0, 0.0, 48.0]], "symbols": "Cu Se Se Se Se Cu Cu Nb Cu Cu Nb Se Se Se Se Cu Cu Se Se Se Se Cu Cu Nb Cu Cu Nb Se Se Se Se Cu Cu Se Se Se Se Cu Cu Nb Cu Cu Nb Se Se Se Se Cu Cu Se Se Se Se Cu Cu Nb Cu Cu Nb Se Se Se Se Cu Nb N Nb N Nb N Nb N Nb N Nb N Nb N Nb N Nb N Nb N Nb N Nb N Nb N Nb N Nb N Nb N Nb N Nb N Nb N Nb N Nb N Nb N Nb N Nb N Nb N Nb N Nb N Nb N Nb N Nb N Nb N Nb N Nb N Nb N Nb N Nb N Nb N Nb N Nb N Nb N", "substrate_atoms": 64, "positions_from_the_learned_potential_A": [[2.8, 2.81, 6.57], [-1.38, 9.87, 7.71], [1.37, 1.38, 7.71], [-1.38, 4.24, 7.69], [1.38, 7.0, 7.68], [0.01, 8.38, 9.11], [2.76, 5.63, 9.11], [2.81, 2.81, 9.16], [-0.01, 2.86, 9.11], [-2.77, 5.61, 9.11], [2.81, 8.43, 9.02], [1.39, 4.22, 10.54], [-1.4, 7.01, 10.54], [1.41, 9.83, 10.48], [4.21, 7.03, 10.48], [2.81, 2.81, 11.9], [2.81, 8.43, 11.9], [-1.4, 9.85, 13.3], [1.4, 1.4, 13.3], [-1.4, 4.23, 13.3], [1.4, 7.02, 13.3], [0.0, 8.43, 14.71], [2.81, 5.62, 14.71], [2.81, 2.81, 14.71], [0.0, 2.81, 14.71], [-2.81, 5.62, 14.71], [2.81, 8.43, 14.71], [1.4, 4.23, 16.13], [-1.4, 7.02, 16.13], [-4.23, 4.23, 16.13], [-1.4, 1.4, 16.13], [2.81, 2.81, 17.52], [2.81, 8.43, 17.52], [-1.4, 9.85, 18.92], [1.4, 1.4, 18.92], [-1.4, 4.23, 18.92], [1.4, 7.02, 18.92], [0.0, 8.43, 20.33], [2.81, 5.62, 20.33], [2.81, 2.81, 20.33], [0.0, 2.81, 20.33], [-2.81, 5.62, 20.33], [2.81, 8.43, 20.33], [1.4, 4.23, 21.75], [-1.4, 7.02, 21.75], [-4.23, 4.23, 21.75], [-1.4, 1.4, 21.75], [-2.8, 8.44, 23.17], [-2.8, 2.82, 23.1], [-1.4, 9.84, 24.58], [-4.2, 7.04, 24.58], [-1.37, 4.24, 24.47], [1.39, 7.02, 24.48], [-0.0, 8.37, 25.94], [2.75, 5.62, 25.93], [2.82, 2.82, 26.04], [0.02, 2.88, 25.94], [-2.73, 5.64, 25.94], [-2.8, 2.82, 25.85], [1.39, 4.25, 27.37], [-1.37, 7.01, 27.37], [-4.22, 4.24, 27.27], [-1.38, 1.39, 27.26], [-2.8, 2.81, 28.49], [-4.2, 4.23, 41.43], [0.01, 8.44, 40.51], [0.01, 9.85, 38.82], [-1.39, 8.44, 37.94], [-4.2, 4.23, 36.21], [0.02, 8.44, 35.33], [0.02, 9.85, 33.61], [-1.39, 8.44, 32.73], [-1.39, 9.84, 30.98], [0.02, 8.44, 30.32], [-1.39, 7.04, 41.43], [-2.8, 5.63, 40.51], [-2.8, 7.04, 38.82], [-4.2, 5.63, 37.94], [-1.39, 7.04, 36.21], [-2.79, 5.63, 35.33], [-2.8, 7.04, 33.61], [-4.2, 5.63, 32.73], [-4.2, 7.04, 30.98], [-2.8, 5.63, 30.33], [1.42, 7.04, 41.43], [0.01, 5.63, 40.51], [0.01, 7.04, 38.82], [-1.39, 5.63, 37.94], [1.42, 7.04, 36.21], [0.02, 5.63, 35.33], [0.02, 7.04, 33.61], [-1.39, 5.64, 32.73], [-1.39, 7.04, 30.93], [0.01, 5.63, 30.32], [-1.39, 1.42, 41.43], [2.82, 5.63, 40.51], [2.82, 7.04, 38.82], [1.42, 5.63, 37.94], [-1.39, 1.41, 36.21], [2.83, 5.63, 35.33], [2.83, 7.03, 33.61], [1.42, 5.62, 32.73], [1.41, 7.02, 31.0], [2.83, 5.64, 30.32], [-1.39, 4.23, 41.43], [-2.8, 2.82, 40.51], [-2.8, 4.23, 38.82], [1.42, 8.44, 37.94], [-1.39, 4.23, 36.21], [-2.79, 2.82, 35.33], [-2.79, 4.23, 33.61], [1.42, 8.44, 32.73], [-4.22, 4.24, 30.97], [-2.8, 2.82, 30.35], [1.42, 4.23, 41.43], [0.01, 2.82, 40.51], [0.01, 4.23, 38.82], [-1.39, 2.82, 37.94], [1.42, 4.23, 36.21], [0.02, 2.82, 35.33], [0.02, 4.22, 33.61], [-1.39, 2.82, 32.74], [-1.38, 4.24, 31.0], [0.01, 2.82, 30.33], [-1.39, 9.85, 41.43], [-2.8, 8.44, 40.51], [2.82, 4.23, 38.82], [1.42, 2.82, 37.94], [-1.39, 9.85, 36.21], [-2.79, 8.44, 35.33], [2.83, 4.22, 33.61], [1.42, 2.82, 32.73], [1.42, 4.22, 30.93], [-2.8, 8.44, 30.33], [-4.2, 7.04, 41.43], [-5.61, 5.63, 40.51], [0.01, 1.41, 38.82], [4.23, 5.63, 37.94], [-4.2, 7.04, 36.21], [-5.6, 5.63, 35.33], [0.02, 1.41, 33.61], [4.23, 5.63, 32.73], [-1.38, 1.4, 30.97], [-5.61, 5.63, 30.33]], "relaxed_positions_A": [[2.8, 2.81, 6.57], [-1.38, 9.87, 7.71], [1.37, 1.38, 7.71], [-1.38, 4.24, 7.69], [1.38, 7.0, 7.68], [0.01, 8.38, 9.11], [2.76, 5.63, 9.11], [2.81, 2.81, 9.16], [-0.01, 2.86, 9.11], [-2.77, 5.61, 9.11], [2.81, 8.43, 9.02], [1.39, 4.22, 10.54], [-1.4, 7.01, 10.54], [1.41, 9.83, 10.48], [4.21, 7.03, 10.48], [2.81, 2.81, 11.9], [2.81, 8.43, 11.9], [-1.4, 9.85, 13.3], [1.4, 1.4, 13.3], [-1.4, 4.23, 13.3], [1.4, 7.02, 13.3], [0.0, 8.43, 14.71], [2.81, 5.62, 14.71], [2.81, 2.81, 14.71], [0.0, 2.81, 14.71], [-2.81, 5.62, 14.71], [2.81, 8.43, 14.71], [1.4, 4.23, 16.13], [-1.4, 7.02, 16.13], [-4.23, 4.23, 16.13], [-1.4, 1.4, 16.13], [2.81, 2.81, 17.52], [2.81, 8.43, 17.52], [-1.4, 9.85, 18.92], [1.4, 1.4, 18.92], [-1.4, 4.23, 18.92], [1.4, 7.02, 18.92], [0.0, 8.43, 20.33], [2.81, 5.62, 20.33], [2.81, 2.81, 20.33], [0.0, 2.81, 20.33], [-2.81, 5.62, 20.33], [2.81, 8.43, 20.33], [1.4, 4.23, 21.75], [-1.4, 7.02, 21.75], [-4.23, 4.23, 21.75], [-1.4, 1.4, 21.75], [-2.81, 8.44, 23.17], [-2.81, 2.82, 23.1], [-1.4, 9.84, 24.57], [-4.2, 7.04, 24.57], [-1.37, 4.25, 24.46], [1.39, 7.01, 24.46], [-0.0, 8.37, 25.92], [2.74, 5.62, 25.92], [2.82, 2.82, 26.03], [0.02, 2.89, 25.92], [-2.72, 5.64, 25.92], [-2.8, 2.82, 25.83], [1.39, 4.25, 27.37], [-1.37, 7.01, 27.38], [-4.22, 4.24, 27.26], [-1.39, 1.4, 27.26], [-2.8, 2.82, 28.48], [-4.21, 4.23, 41.46], [0.01, 8.44, 40.55], [0.01, 9.85, 38.86], [-1.4, 8.44, 37.97], [-4.2, 4.22, 36.25], [0.02, 8.44, 35.36], [0.01, 9.85, 33.63], [-1.39, 8.44, 32.74], [-1.39, 9.84, 30.99], [0.02, 8.44, 30.34], [-1.4, 7.04, 41.46], [-2.8, 5.63, 40.55], [-2.8, 7.04, 38.86], [-4.21, 5.63, 37.97], [-1.39, 7.04, 36.25], [-2.8, 5.63, 35.36], [-2.8, 7.04, 33.63], [-4.2, 5.63, 32.75], [-4.2, 7.04, 30.99], [-2.8, 5.62, 30.34], [1.42, 7.04, 41.46], [0.01, 5.63, 40.55], [0.01, 7.04, 38.86], [-1.4, 5.63, 37.97], [1.42, 7.04, 36.25], [0.02, 5.63, 35.36], [0.01, 7.04, 33.63], [-1.39, 5.63, 32.75], [-1.4, 7.04, 30.96], [0.01, 5.63, 30.35], [-1.4, 1.42, 41.46], [2.82, 5.63, 40.55], [2.82, 7.04, 38.86], [1.41, 5.63, 37.97], [-1.39, 1.41, 36.25], [2.83, 5.63, 35.36], [2.83, 7.03, 33.63], [1.42, 5.63, 32.75], [1.41, 7.02, 31.01], [2.83, 5.64, 30.34], [-1.4, 4.23, 41.46], [-2.8, 2.82, 40.55], [-2.8, 4.22, 38.86], [1.41, 8.44, 37.97], [-1.39, 4.22, 36.25], [-2.8, 2.82, 35.36], [-2.8, 4.23, 33.63], [1.42, 8.44, 32.75], [-4.21, 4.24, 30.99], [-2.8, 2.82, 30.35], [1.42, 4.23, 41.46], [0.01, 2.82, 40.55], [0.01, 4.22, 38.86], [-1.4, 2.82, 37.97], [1.42, 4.22, 36.25], [0.02, 2.82, 35.36], [0.02, 4.22, 33.63], [-1.39, 2.82, 32.75], [-1.38, 4.24, 31.01], [0.01, 2.82, 30.34], [-1.4, 9.85, 41.46], [-2.8, 8.44, 40.55], [2.82, 4.22, 38.86], [1.41, 2.82, 37.97], [-1.39, 9.85, 36.25], [-2.8, 8.44, 35.36], [2.82, 4.22, 33.63], [1.42, 2.82, 32.75], [1.42, 4.22, 30.96], [-2.8, 8.44, 30.34], [-4.21, 7.04, 41.46], [-5.61, 5.63, 40.55], [0.01, 1.41, 38.86], [4.23, 5.63, 37.97], [-4.2, 7.04, 36.25], [-5.61, 5.63, 35.36], [0.02, 1.41, 33.63], [4.23, 5.63, 32.75], [-1.38, 1.4, 30.99], [-5.61, 5.63, 30.34]], "largest_force_eV_per_A": 0.068}, "notes_on_the_results": {"warnings": ["Cu₃NbSe₄'s bare levels, and so the dipole, are those of its partly filled plane, and may be far from a real surface's. So may the line-up, where the crystals hardly bond.", "The Fermi level has reached r²SCAN's own valence band, whose carriers hold it back, so the barriers are less sure. The edges are read just behind the relaxed atoms.", "Alone, the slab of Cu₃NbSe₄ has rearranged, moving an atom of Cu by 4.0 Å. Its bare levels are that slab's, and the work is measured against it.", "The method joins the film to the table's slab again only where under 0.5 J/m² of work is left, so this joined cell is the search's own, and may not be the lowest. A lower one would have a higher work, and could have another line-up and dipole.", "The comparison with measurements had each search's own bare slabs and joined cell, so it doesn't test a work that is found this way."]}, "run_times": ["structure search with the learned potential PET-MAD and D3 (144 atoms): 165 s on 16 vCPUs (AMD EPYC).", "r²SCAN+rVV10 potentials and edges of a bulk crystal in our DFT code (8 atoms): 6 s on 16 vCPUs (AMD EPYC).", "HSE06 band edges of a bulk crystal in our DFT code (8 atoms): 23 s on 16 vCPUs (AMD EPYC).", "r²SCAN+rVV10 relaxation of a slab in our DFT code, 3 runs (64 to 144 atoms): 34 to 263 s each on 16 vCPUs (AMD EPYC, Intel Xeon).", "r²SCAN+rVV10 single point of a slab in our DFT code, 3 runs (64 to 144 atoms): 58 to 552 s each on 16 vCPUs (AMD EPYC).", "r²SCAN+rVV10 single point of the table's slab in our DFT code (64 atoms): 110 s on 16 vCPUs (Intel Xeon).", "HSE06 band edges of Cu₃NbSe₄, at listed points and over the zone, in our DFT code (8 atoms): 19 s on 16 vCPUs (AMD EPYC)."]}